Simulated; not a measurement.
{"reaction": "SiCl2I2 + HI → SiClI3 + HCl", "what": "Protolysis in the gas: the I of HI takes the place of Cl on Si, and that leaves with its H.", "about": "One reaction of two uncharged molecules in the gas. The first is a precursor for atomic layer or chemical vapour deposition, a fragment of one or the product of its earlier exchanges, and the other a co-reactant, etchant, by-product or radical that it may meet. Such reactions run where doses overlap, and are only analogues of those on a surface. The reaction was listed by rule, so the same pair may react faster in another way, and its molecules may never have been made. Each is taken as a monomer, though some, such as BH3 and many of Al's, dimerise. Formulas show which atoms are joined, and no multiple bonds.", "method": {"program": "PySCF 2.15.1, in Gaussian basis sets with density fitting. Elements beyond Kr have scalar-relativistic core potentials, and lighter ones no relativity.", "search": "The learned potential OrbMol-v2 searched each molecule's shapes, conformers and spins. It sought the path from random guesses with the bonds half made, and by drawing the free molecules together, and followed each saddle down on both sides. Isomers of one complex are taken to interconvert freely.", "structures": "The lowest few forms of each molecule and the lowest path's saddles were relaxed in ωB97X-D3(BJ), in def2-TZVP with def2-SVP on C and H. So were that path's intermediates, and the reactants' complex and the deepest one where the potential binds them by over 34 kJ/mol, in one whole spin. That functional also gave the harmonic vibrations (by finite differences), the dipoles, the Mayer bond orders and the Hirshfeld charges, whose free atoms are spherical, spin-restricted Hartree–Fock ones.", "energies": "Single points on those structures in def2-TZVPD, with no counterpoise correction. ωB97M-V is the main method, and each molecule has the spin that is lowest in it. Open shells are unrestricted, and so is a singlet saddle, pair's complex or molecule with a partly filled d shell, where ωB97X-D3(BJ) finds that lower. Those states were tested for stability only in that functional, from which the others start. The d⁰ molecules of Cr, Ru and Os were tested too, unless a doubt says otherwise, but are taken as open shells only where all four functionals prefer that by 8 kJ/mol or more, since exact exchange favours it. Other singlet molecules are restricted and untested. r²SCAN has no exact exchange, and usually puts barriers too low. Spin–orbit coupling is left out, but for the levels of free O, OH and halogen atoms, which are from separate first-order PBE0 runs in our DFT code.", "CCSD(T)": "On restricted Hartree–Fock orbitals with a frozen core, in def2-TZVPP, plus MP2's change on going to def2-QZVPP. It isn't extrapolated to a complete basis. Transition metals' outer s and p shells, and the d shells of Ga to Br and In to I, are correlated in these valence bases with no counterpoise correction, which overbinds their saddles and complexes (by up to 26 kJ/mol, or 39%, in a few tests in MP2).", "thermal_terms": "Ideal gases at 1 bar, of rigid rotors with unscaled harmonic vibrations, each in one conformer. The entropy of modes under about 100 cm⁻¹ is damped by Grimme's formula. All the methods share these terms.", "rates": "Transition-state theory from the free reactants over each saddle, with Eckart's tunnelling. That is in series with their meeting, as hard spheres 5 Å across, and with the products' parting, by detailed balance with such a meeting (or for a single product, with its falling apart at kT/h). They're forward rates, in the limit of high pressure, with any complex in a steady state. An error of 10 kJ/mol changes one eightfold at 300 °C. The shared entropies' error can be tenfold too, and isn't in the spread."}, "known_errors": ["Against measurements on small molecules, ωB97M-V missed three of our five marks. Its reaction enthalpies are off by 7 kJ/mol on average (8%) in 27 cases with no transition metal, which passed, and by 20 (24%) in 14 with one, which missed. Its 16 rates of abstraction are off threefold on average, which passed. Its 12 other rates are off twentyfold, and their changes between like cases by 106%, which missed. The worst are its only two of transition metals: Ti(NMe2)4 with NH3 is ten million times too slow, for no known reason, and Fe(CO)4 with H2, which changes spin, 20,000 times too fast. Its 20 activation energies are off by 7 kJ/mol (42%), which missed. In that order CCSD(T), which lacks that Ti case, is off by 6%, 16%, elevenfold, eightfold and 21%. Four more cases have no calculated rate. Nearly all the rates are of silanes and germanes, and none is of Mo, W, Ru, Rh or Ir, nor of an exchange between centres, a silylation, an addition to an oxo or a transfer of O.", "In 47 random cases with a rate, most of them small, a separate search from other random starts gave one over ten times higher in 1 (2%), by 300,000 times, and over ten times lower in 2.", "DFT refines only the potential's lowest saddle for a stage, unless that fails. "], "molecules": {"SiCl2I2": {"spin": "singlet", "reacting_bonds": ["Si–Cl 2.03 Å, order 1.25"], "charges_e": ["Si +0.24"], "dipole_D": 0.53, "symmetry_number": 2}, "HI": {"spin": "singlet", "reacting_bonds": ["H–I 1.61 Å, order 0.99"], "dipole_D": 0.51, "symmetry_number": 1}, "SiClI3": {"spin": "singlet", "reacting_bonds": ["Si–I 2.40 Å, order 1.23"], "charges_e": ["Si +0.20"], "dipole_D": 0.44, "symmetry_number": 3}, "HCl": {"spin": "singlet", "reacting_bonds": ["H–Cl 1.28 Å, order 0.99"], "dipole_D": 1.26, "symmetry_number": 1}}, "reaction_enthalpy_at_298_K_kJ_mol": {"ωB97M-V": 17.8, "PW6B95-D3(BJ)": 12.5, "PBE0-D3(BJ)": 10.7, "r²SCAN-D4": 16.9, "CCSD(T)": 12.3, "range": "7.1 kJ/mol, 51% of their mean size", "signs": "agree"}, "of_which_zero_point_kJ_mol": 1.5, "reaction_entropy_at_298_K_J_mol_K": -6.6, "ωB97M-V_reaction_free_energy_at_1_bar_kJ_mol": {"100 °C": 20.5, "200 °C": 21.6, "300 °C": 22.8, "400 °C": 24.0}, "paths": [{"whole_spin": "singlet", "tries": 192, "path": "The lowest found. A lower one may exist.", "stages": [{"saddle_between": "the reactants' complex and the products' complex, by descents in DFT", "imaginary_mode_cm-1": "386i", "enthalpy_over_the_free_reactants_at_298_K_kJ_mol": {"ωB97M-V": 176.1, "PW6B95-D3(BJ)": 159.3, "PBE0-D3(BJ)": 149.4, "r²SCAN-D4": 155.2, "CCSD(T)": 174.6, "range": "26.7 kJ/mol, 16% of their mean size", "signs": "agree"}, "of_which_zero_point_kJ_mol": -0.4, "entropy_at_298_K_J_mol_K": -150.6, "parting": ["Si–Cl 2.32 Å, order 0.69", "H–I 2.03 Å, order 0.33"], "forming": ["Si–I 2.75 Å, order 0.70", "H–Cl 1.42 Å, order 0.64"], "charge_on_the_first_reactants_atoms_e": 0.04, "structure_Å": "Cl 0.00 0.00 0.00; Si -0.35 2.27 -0.37; Cl 1.74 2.41 -0.41; I -0.77 3.01 -2.62; I -0.73 3.69 1.54; I -2.92 1.31 -0.18; H -1.42 -0.04 0.02"}]}], "rates": {"°C": [100, 200, 300, 400], "log10_rate_constant_cm3_per_molecule_and_s": {"ωB97M-V": [-39.0, -33.6, -30.1, -27.7], "PW6B95-D3(BJ)": [-36.6, -31.8, -28.6, -26.3], "PBE0-D3(BJ)": [-35.2, -30.7, -27.7, -25.6], "r²SCAN-D4": [-36.0, -31.3, -28.2, -26.0], "CCSD(T)": [-38.7, -33.5, -30.0, -27.5], "range": [3.8, 2.9, 2.4, 2.1]}, "ωB97M-V_log10_chance_per_collision": [-29.3, -24.0, -20.6, -18.1], "ωB97M-V_limited_at_300_°C_by": "a saddle", "ωB97M-V_tunnelling_factor_at_the_highest_saddle": [1.1, 1.1, 1.0, 1.0]}, "run_times": ["search over shapes, conformers and spins, with the learned potential OrbMol-v2, 4 runs (2 to 5 atoms): 7 to 16 s each on 4 vCPUs (AMD EPYC, Intel Xeon).", "ωB97X-D3(BJ) relaxations and vibrations, and single points in four functionals, in PySCF, 2 runs (5 atoms): 257 to 431 s each on 8 vCPUs (AMD EPYC).", "ωB97X-D3(BJ) relaxations and vibrations, and single points in four functionals, in PySCF, 2 runs (2 atoms): 8 to 11 s each on 4 vCPUs (AMD EPYC).", "search for a reaction's path, with the learned potential OrbMol-v2, 2 runs (7 atoms): 108 to 174 s each on 16 vCPUs (AMD EPYC).", "ωB97X-D3(BJ) saddle search and vibrations, and single points in four functionals, in PySCF (7 atoms): 2,897 s on 8 vCPUs (AMD EPYC).", "CCSD(T) in a triple-zeta basis, and MP2 in that and a quadruple-zeta one, in PySCF, 2 runs (5 to 7 atoms): 666 to 2,132 s each on 16 vCPUs (AMD EPYC).", "CCSD(T) in a triple-zeta basis, and MP2 in that and a quadruple-zeta one, in PySCF (5 atoms): 635 s on 8 vCPUs (AMD EPYC).", "CCSD(T) in a triple-zeta basis, and MP2 in that and a quadruple-zeta one, in PySCF, 2 runs (2 atoms): 4 to 5 s each on 4 vCPUs (AMD EPYC)."]}